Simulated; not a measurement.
{"material": "Pm-3n Mo₃Si(100) on I4/mmm Ba₂ZrS₄(001)", "family": "metals on semiconductors and insulators", "design": {"substrate": "Ba2ZrS4", "film": "Mo3Si", "fit": 1}, "method": "One abrupt interface between two stoichiometric slabs in vacuum, at 0 K, with the film strained to the substrate. Each crystal was relaxed beforehand in r²SCAN+rVV10 in VASP. The learned potential PET-MAD ranked its faces and endings, and with D3 chose the arrangement, and but for a ferromagnet set the film's thinning and inner displacements and each slab's far face, which DFT holds as they are. r²SCAN+rVV10 in our DFT code (PAW, 480 eV, dipole correction) relaxed up to 6 Å on each side of the interface, and the same atoms of each slab alone, for up to three pairs of endings. The values are those of the pair with the highest work of separation less what its two cuts cost in the potential. Band edges are those of the unstrained bulk crystals in HSE06, plus any spin–orbit shift from r²SCAN in VASP, lined up by the atoms' potentials in each slab's middle, and followed to the interface along any field there.", "check_against_measurements": {"summary": "The barriers were compared with published measurements on 249 pairs, whatever face was measured and with a pair's two barriers related by its measured gap, and were 0.45 eV off for electrons and 0.53 for holes (root mean square), with the largest misses on wide gaps. Their differences between two substrates under one metal beat predicting none, though for electrons only narrowly without the gaps of over 5 eV, but those between two metals on one substrate didn't: they were 0.44 eV off against 0.38, though 70% of those measured at 0.2 eV or more had the right sign. The works were compared with those of 62 pairs, mostly from liquid drops on ceramics or glass and then raised by 28% (the median by which the solid metals' calculated surface energies exceed their liquids' measured surface tensions), and were 0.76 J/m² too high on average, most of all on nitrides, SiC and diamond, and their differences were worse than predicting none (1.04 against 0.54 J/m²). The dipole is unchecked. Where two metals' barriers were calculated to differ by 0.65 eV or more, the measured difference was typically a third of that, so a ranking of metals is the calculation's, and may not hold in real contacts. The 25 electron barriers that were calculated at 0.6 eV or less, with 1.5 eV or more for holes, were 0.5 eV too low on average. About a fifth of the library was added after this comparison: most of its magnets, ordered alloys and semimetals, every crystal of over 24 atoms, and those with Pr, Nd or a noble gas. Eleven electron barriers with those metals, seven of them Cr's, were then 0.77 eV off, or 0.43 without Cr on BN, which was 2.2 eV too low. Three more were stopped unfinished.", "properties": {"electron barrier": {"bar": "missed, with an error in a change of substrate of 0.63 eV, against a bar of 0.40 and 1.31 for predicting no change", "least_change_taken_as_resolved": "0.65 eV"}, "hole barrier": {"bar": "missed, with an error in a change of substrate of 0.80 eV, against a bar of 0.40 and 1.71 for predicting no change", "least_change_taken_as_resolved": "0.8 eV"}}, "failed": {"a barrier's change between two metals on one substrate": "an error of 0.44 eV, against a bar of 0.40 and 0.38 for predicting no change", "work of separation": "an error in a change of 1.04 J/m², against a bar of 0.45 and 0.54 for predicting no change"}}, "known_limit": "Against measurements of liquid metals on crystals with a gap, this method's works of separation did worse than predicting no change. They are those of ideal, clean faces, and can be many times the measured ones, above all on diamond, SiC and nitrides. Where a line on other endings gives only their values, their warnings weren't printed. Such an ending may have a field, charge in its bands, next to no gap or rearranged atoms, as about half of those in a test of junctions did. Our DFT code often warns that a k-mesh, which is shifted off Γ, lacks the crystal's symmetry. For 107 bulk crystals with that warning, the HSE06 gaps were within 0.1 eV of VASP's. Its effect on the slabs is untested.", "warnings": ["Nothing tests whether the two crystals would react, or whether this interface could be grown. Other faces, endings or oxygen contents can give very different values."], "caution": "Some of these results are doubtful; see the notes after them.", "substrate": {"formula": "Ba2ZrS4", "space_group": "I4/mmm", "lattice_lengths_A": [4.958, 4.958, 15.764], "face": "(001)", "cells_in_the_ending": 1, "outer_planes_before_relaxing": "S, Ba at 0.3 Å, ZrS₂ at 2.6 Å", "hse06_gap_eV": 1.36, "spin_orbit_coupling_included": true, "bare_ionisation_energy_eV": 4.93, "bare_electron_affinity_eV": 3.57}, "film": {"formula": "Mo3Si", "space_group": "Pm-3n", "lattice_lengths_A": [4.884, 4.884, 4.884], "face": "(100)", "cells_in_the_ending": 1, "outer_planes_before_relaxing": "Mo, Mo₂Si at 1.2 Å, Mo at 2.4 Å", "bare_work_function_eV": 4.1}, "fit": "1 cell of Mo₃Si(100) on 1 of Ba₂ZrS₄(001), with [001] along [010], in 24.6 Å² and 41 atoms; the film is strained by +1.5% and +1.5% in the plane and −0.5% along its normal", "values": {"electron_barrier_eV": -1.23, "hole_barrier_eV": 2.59, "work_of_separation_J_per_m2": 1.75, "shortest_distance_across_A": 2.56, "interface_dipole_eV": 1.76}, "standard_errors": {"work_of_separation_J_per_m2": 0.01, "electron_barrier_eV": 1.26, "hole_barrier_eV": 1.26, "interface_dipole_eV": 0.02, "shortest_distance_across_A": 0.01}, "definitions": {"electron_barrier_eV": "The substrate's conduction edge less the Fermi level.", "hole_barrier_eV": "The Fermi level less the substrate's valence edge.", "work_of_separation_J_per_m2": "The energy to part the interface into two relaxed slabs, with the film still strained.", "shortest_distance_across_A": "The shortest distance between an atom of the substrate and one of the film.", "interface_dipole_eV": "How far joining raises the film's levels against the substrate's, from where a common vacuum level puts them.", "standard_errors": "Rough allowances for tied endings, a field in a slab or charge in r²SCAN's bands. They aren't statistical, and leave out the method's own error."}, "search": ["the learned potential PET-MAD, with D3's dispersion, relaxed 32 placings of 2 pairs of endings, and has a work of separation of 1.75 J/m² for this one", "Ba₂ZrS₄ ends, before relaxing and in one cell of its face, in S, Ba at 0.3 Å, ZrS₂ at 2.6 Å", "Mo₃Si ends, before relaxing and in one cell of its face, in Mo, Mo₂Si at 1.2 Å, Mo at 2.4 Å"], "other_endings": ["in the same DFT with Mo₃Si ending in Mo₂Si, Mo at 1.2 Å, Mo₂Si at 2.4 Å, which ranks 0.03 J/m² behind: electron barrier −0.69 eV, hole barrier 2.05 eV, dipole +1.79 eV and work of separation 1.73 J/m²", "another pair of endings ties with the first, in this ranking or in the potential's alone, so its values could have come first"], "bonding": "shortest distance across 2.56 Å (Mo–S, the film's atom first); contacts within 1.17 times their covalent radii and 0.7 Å of both atoms' shortest: Mo–S 16.3 per nm² at 2.56–2.80 Å, Si–Ba 4.1 per nm² at 3.32 Å", "structure": {"cell_A": [[4.958, 0.0, 0.0], [0.0, 4.958, 0.0], [0.0, 0.0, 48.0]], "symbols": "S Ba Zr S S Ba S S Ba Zr S S Ba S S Ba Zr S S Ba S Mo Mo Si Mo Mo Mo Si Mo Mo Mo Si Mo Mo Mo Si Mo Mo Mo Si Mo", "substrate_atoms": 21, "positions_from_the_learned_potential_A": [[4.95, 4.95, 7.39], [2.49, 2.48, 7.83], [0.0, 4.96, 9.93], [2.48, 4.96, 9.97], [0.01, 2.48, 9.97], [2.48, 2.48, 12.2], [0.0, 0.0, 12.55], [2.48, 2.48, 15.27], [0.0, 0.0, 15.61], [2.48, 2.48, 17.85], [4.96, 2.48, 17.85], [2.48, 4.96, 17.85], [4.96, 4.96, 20.09], [2.48, 2.48, 20.43], [4.96, 4.96, 23.15], [2.48, 2.48, 23.49], [0.0, 4.96, 25.6], [2.48, 4.96, 25.8], [4.89, 2.48, 25.86], [2.33, 2.48, 27.78], [0.43, 0.0, 28.87], [0.56, 3.66, 40.49], [0.56, 1.3, 40.49], [3.03, 2.48, 40.61], [3.04, 0.01, 39.7], [1.8, 2.48, 38.26], [4.27, 2.48, 38.26], [0.55, 0.01, 38.27], [3.03, 0.0, 37.15], [0.55, 3.72, 35.9], [0.55, 1.24, 35.9], [3.03, 2.48, 35.9], [3.03, 0.0, 34.74], [1.8, 2.48, 33.49], [4.27, 2.48, 33.49], [0.55, 0.01, 33.46], [3.03, 0.01, 32.29], [0.56, 3.69, 31.1], [0.55, 1.28, 31.1], [3.03, 2.49, 31.06], [3.03, 0.01, 29.96]], "relaxed_positions_A": [[4.95, 4.95, 7.39], [2.49, 2.48, 7.83], [0.0, 4.96, 9.93], [2.48, 4.96, 9.97], [0.01, 2.48, 9.97], [2.48, 2.48, 12.2], [0.0, 0.0, 12.55], [2.48, 2.48, 15.27], [0.0, 0.0, 15.61], [2.48, 2.48, 17.85], [4.96, 2.48, 17.85], [2.48, 4.96, 17.85], [4.96, 4.96, 20.09], [2.48, 2.48, 20.43], [4.96, 4.96, 23.15], [2.48, 2.48, 23.49], [-0.03, 4.96, 25.59], [2.46, 4.96, 25.75], [4.86, 2.48, 25.85], [2.3, 2.48, 27.78], [0.48, 0.0, 28.87], [0.58, 3.66, 40.48], [0.58, 1.3, 40.48], [3.06, 2.48, 40.6], [3.06, 0.0, 39.69], [1.82, 2.48, 38.25], [4.29, 2.48, 38.25], [0.58, 0.01, 38.26], [3.06, 0.0, 37.14], [0.58, 3.72, 35.89], [0.58, 1.24, 35.89], [3.06, 2.48, 35.89], [3.06, 0.0, 34.73], [1.81, 2.48, 33.48], [4.29, 2.48, 33.48], [0.57, 0.0, 33.45], [3.05, 0.0, 32.29], [0.58, 3.69, 31.08], [0.57, 1.28, 31.08], [3.04, 2.48, 31.01], [3.05, 0.0, 29.98]], "largest_force_eV_per_A": 0.053}, "notes_on_the_results": {"warnings": ["The Fermi level has reached r²SCAN's own conduction band, whose carriers hold it back, so the barriers are less sure. The edges are read just behind the relaxed atoms.", "A negative barrier's size isn't reliable, since the edges were corrected after the charge had settled, and the k-mesh misses the band's extremum. It means that there is little or no barrier, and that the other is about the gap."]}, "run_times": ["structure search with the learned potential PET-MAD and D3 (41 atoms): 128 s on 16 vCPUs (AMD EPYC).", "r²SCAN+rVV10 potentials and edges of a bulk crystal in our DFT code (7 atoms): 7 s on 16 vCPUs (AMD EPYC).", "HSE06 band edges of a bulk crystal in our DFT code (7 atoms): 10 s on 16 vCPUs (AMD EPYC).", "r²SCAN+rVV10 relaxation of a slab in our DFT code, 5 runs (20 to 41 atoms): 21 to 85 s each on 16 vCPUs (AMD EPYC, Intel Xeon).", "r²SCAN+rVV10 single point of a slab in our DFT code, 5 runs (20 to 41 atoms): 15 to 75 s each on 16 vCPUs (AMD EPYC)."]}